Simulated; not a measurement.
{"series": "Selective deposition: Si(NCO)₄ [tetrakis(isocyanato)silane] on a layer of each inhibitor on bare Mo(110)", "what_changes": "the inhibitor", "about": "These values are gathered from the members' own records, and the series may have further members that aren't given here. A pair of members is compared in the methods that have both. The methods disagree on it if two put it in opposite orders, each by more than any stated margin, and it's otherwise too close to tell if one is within that margin. Signs are counted likewise. A percentage is null where the mean size is within the margin. Agreement between methods doesn't show that they're right.", "quantities": [{"quantity": "the whole precursor's adsorption energy on the full layer, in eV", "methods_and_checks": ["Plane-wave PAW DFT on slabs in the DFT code. Learned potentials proposed the structures, r²SCAN+rVV10 converged them, and any other method is a single point on those. Energies have no zero-point terms. Each member has the fastest of its searched reactions, by transition-state theory at 250 °C and 10 Pa, so the sort can change along the series. A product can fall back until its by-product leaves, or until a further step uses it up, which is assumed to take a second. An H atom that splits off an arriving molecule on a metal is assumed not to return. The layer is one packing in a small periodic cell, on an ideal slab, and a missing molecule repeats in every cell. A real layer has a range of gaps, and boundaries and dirt, and can spread aside to make room. A co-reactant can also change it, as by hydrolysing a silane's remaining ligands. So these numbers don't say whether a real film grows. No barrier in a layer has been checked against a measurement. Forty cases on layers were searched again, from another seed and with twice the effort. In r²SCAN+rVV10, 76 bound states moved by 0.06 eV on average (5% of the binding), and three were lower by 0.2 to 0.9 eV. 126 reactions' tops moved by 0.15 eV (13% of their mean distance from the gas's level): 12 were lower by 0.2 to 1.3 eV, and 14 higher by 0.2 to 1.0. So the fastest rate at 250 °C moved over a hundredfold on 17 of 75 faces. Both searches share their potentials and their rules for sites, and can miss the same path. These are calculated steps on ideal slabs, and no forecast of whether or where a film grows, even where the methods agree. A rule that we built on such steps called 22 of 50 published cases of selective deposition rightly (44%), where always saying “no selectivity” gets 25."], "members": [{"member": "SiMe₃(NMe₂) [(dimethylamino)trimethylsilane]", "note": "It binds more strongly beyond a barrier to its entry.", "r²SCAN+rVV10": -0.62, "rev-vdW-DF2": -0.5, "optB88-vdW": -0.75}, {"member": "aniline", "r²SCAN+rVV10": -0.79, "rev-vdW-DF2": -0.65, "optB88-vdW": -0.86}]}, {"quantity": "the whole precursor's adsorption energy on the layer with one molecule missing, in eV", "methods_and_checks": ["Plane-wave PAW DFT on slabs in the DFT code. Learned potentials proposed the structures, r²SCAN+rVV10 converged them, and any other method is a single point on those. Energies have no zero-point terms. Each member has the fastest of its searched reactions, by transition-state theory at 250 °C and 10 Pa, so the sort can change along the series. A product can fall back until its by-product leaves, or until a further step uses it up, which is assumed to take a second. An H atom that splits off an arriving molecule on a metal is assumed not to return. The layer is one packing in a small periodic cell, on an ideal slab, and a missing molecule repeats in every cell. A real layer has a range of gaps, and boundaries and dirt, and can spread aside to make room. A co-reactant can also change it, as by hydrolysing a silane's remaining ligands. So these numbers don't say whether a real film grows. No barrier in a layer has been checked against a measurement. Forty cases on layers were searched again, from another seed and with twice the effort. In r²SCAN+rVV10, 76 bound states moved by 0.06 eV on average (5% of the binding), and three were lower by 0.2 to 0.9 eV. 126 reactions' tops moved by 0.15 eV (13% of their mean distance from the gas's level): 12 were lower by 0.2 to 1.3 eV, and 14 higher by 0.2 to 1.0. So the fastest rate at 250 °C moved over a hundredfold on 17 of 75 faces. Both searches share their potentials and their rules for sites, and can miss the same path. These are calculated steps on ideal slabs, and no forecast of whether or where a film grows, even where the methods agree. A rule that we built on such steps called 22 of 50 published cases of selective deposition rightly (44%), where always saying “no selectivity” gets 25."], "members": [{"member": "SiMe₃(NMe₂) [(dimethylamino)trimethylsilane]", "r²SCAN+rVV10": -5.28, "rev-vdW-DF2": -4.77, "optB88-vdW": -4.64}, {"member": "aniline", "r²SCAN+rVV10": -2.9, "rev-vdW-DF2": -2.57, "optB88-vdW": -2.71}]}, {"quantity": "the energy of the fastest reaction's top on the layer with one molecule missing, from the reactants, in eV"}]}